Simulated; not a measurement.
{"material": "F-43m GaAs(111)B on R-3m SrUO₄(01-12)", "family": "junctions of semiconductors and insulators", "design": {"substrate": "SrUO4", "film": "GaAs", "fit": 1}, "method": "One abrupt interface between two stoichiometric slabs in vacuum, at 0 K, with the film strained to the substrate. Indices are on the axes of each space group's standard setting. Each crystal was relaxed beforehand in r²SCAN+rVV10 in VASP. The learned potential PET-MAD ranked its faces and endings, and with D3 chose the arrangement, and but for magnetic metals and some other magnets set the film's thinning and inner displacements and each slab's far face, which DFT holds as they are. r²SCAN+rVV10 in our DFT code (PAW, 480 eV, dipole correction) relaxed up to 6 Å on each side of the interface, and the same atoms of each slab alone, for up to three pairs of endings. The values are those of the pair with the highest work of separation less the cost of its two cuts, which is the potential's less what the bare slabs gain in DFT. Band edges are those of the unstrained bulk crystals in HSE06, plus any spin–orbit shift from r²SCAN in VASP, lined up by the atoms' potentials in each slab's middle, and followed to the interface along any field there.", "check_against_measurements": {"summary": "The valence offsets were compared with published measurements on 103 pairs, whatever face was measured, and the conduction offsets on 40, many of them derived from measured gaps. They were 0.91 and 0.93 eV off (root mean square). Half of the valence offsets were within 0.38 eV, but 19 missed by over 1 eV, and the worst by 3.9 eV. Sorted afterwards, those with a face that is said to be made neutral by a partly filled plane, or with a warning of a field, did no better than predicting no change, and those with a gap of over 6 eV were about 1.2 eV off. The work and the dipole are unchecked. About a fifth of the library was added after this comparison: most of its magnets, ordered alloys and semimetals, every crystal of over 24 atoms, and those with Pr, Nd or a noble gas.", "properties": {"valence offset": {"bar": "missed, with a mean error in a change of 0.92 eV, against a bar of 0.35 and 1.76 for predicting no change", "least_change_taken_as_resolved": "0.95 eV"}, "conduction offset": {"bar": "missed, with a mean error in a change of 0.70 eV, against a bar of 0.35 and 1.42 for predicting no change", "least_change_taken_as_resolved": "0.95 eV"}}}, "known_limit": "Our DFT code often warns that a k-mesh, which is shifted off Γ, lacks the crystal's symmetry. For 107 bulk crystals with that warning, the HSE06 gaps were within 0.1 eV of VASP's. Its effect on the slabs is untested.", "warnings": ["Nothing tests how far the two crystals would react in time, or whether this interface could be grown. Other faces, endings or oxygen contents can give very different values."], "caution": "Some of these results are doubtful; see the notes after them.", "substrate": {"formula": "SrUO4", "space_group": "R-3m", "lattice_lengths_A": [3.905, 3.905, 18.553], "face": "(01-12)", "cells_in_the_ending": 1, "outer_planes_before_relaxing": "O₂, SrU at 0.9 Å, O₂ at 1.7 Å", "on_the_relaxed_bare_face": "each element's outermost atom lies at a depth of 0.0 Å for O, 0.8 Å for Sr and 1.0 Å for U", "hse06_gap_eV": 3.36, "r2scan_rvv10_gap_without_spin_orbit_coupling_eV": 2.35, "spin_orbit_coupling_included": true, "bare_ionisation_energy_eV": 6.97, "bare_electron_affinity_eV": 3.61}, "film": {"formula": "GaAs", "space_group": "F-43m", "lattice_lengths_A": [5.65, 5.65, 5.65], "face": "(111)B", "cells_in_the_ending": 4, "outer_planes_before_relaxing": "Ga, As₄ at 2.4 Å", "on_the_relaxed_bare_face": "each element's outermost atom lies at a depth of 0.0 Å for Ga and 1.0 Å for As", "note": "The lattice lengths are the unstrained crystal's, and the bare levels the strained film's.", "hse06_gap_eV": 1.31, "r2scan_rvv10_gap_without_spin_orbit_coupling_eV": 1.02, "spin_orbit_coupling_included": true, "bare_ionisation_energy_eV": 4.72, "bare_electron_affinity_eV": 3.42}, "fit": "4 cells of GaAs(111)B on 2 of SrUO₄(01-12), with [1-10] along [20-2-1], in 51.4 Å² and 128 atoms; the film is strained by −2.3% and −4.9% in the plane and +1.8% along its normal", "values": {"valence_offset_eV": 2.79, "conduction_offset_eV": 0.73, "work_of_separation_J_per_m2": 0.95, "shortest_distance_across_A": 1.8, "interface_dipole_eV": 0.54, "alignment": "staggered (type II), with the lower conduction edge in SrUO₄ and the higher valence edge in GaAs"}, "standard_errors": {}, "definitions": {"valence_offset_eV": "The film's valence edge less the substrate's.", "conduction_offset_eV": "The film's conduction edge less the substrate's.", "work_of_separation_J_per_m2": "The energy to part the interface into two relaxed slabs, with the film still strained.", "shortest_distance_across_A": "The shortest distance between an atom of the substrate and one of the film.", "interface_dipole_eV": "How far joining raises the film's levels against the substrate's, from where a common vacuum level puts them."}, "search": ["the learned potential PET-MAD, with D3's dispersion, relaxed 32 placings of 2 pairs of endings, and has a work of separation of 1.09 J/m² for this one", "SrUO₄ ends, before relaxing and in one cell of its face, in O₂, SrU at 0.9 Å, O₂ at 1.7 Å", "GaAs(111)B is made neutral by a partly filled outer plane, and ends, before relaxing and in 4 cells of its face, in Ga, As₄ at 2.4 Å"], "other_endings": ["in the same DFT with GaAs ending in As₃, Ga₄ at 0.8 Å, which ranks 0.62 J/m² behind: valence offset +2.48 eV, conduction offset +0.42 eV, dipole +1.33 eV and work of separation 0.43 J/m², with a bare ionisation energy of 5.83 eV for GaAs and As–O nearest across (its joined cell's furthest atom, of Ga, moved 0.72 Å; less sure, for next to no gap in the joined cell and states deep in a bare slab's gap)"], "bonding": "shortest distance across 1.80 Å (Ga–O, the film's atom first); contacts within 1.17 times their covalent radii and 0.7 Å of both atoms' shortest: Ga–O 1.9 per nm² at 1.80 Å, As–Sr 1.9 per nm² at 3.43 Å", "structure": {"cell_A": [[3.905, 6.583, 0.0], [-3.905, 6.583, 0.0], [0.0, 0.0, 56.0]], "symbols": "O O Sr U O O O O Sr U O O O O Sr U O O O O Sr U O O O O Sr U O O O O Sr U O O O O Sr U O O O O Sr U O O O O Sr U O O O O Sr U O O O O Sr U O O O O Sr U O O Ga Ga Ga As As As As Ga Ga Ga Ga As As As As Ga Ga Ga Ga As As As As Ga Ga Ga Ga As As As As Ga Ga Ga Ga As As As As Ga Ga Ga Ga As As As As Ga Ga Ga Ga As As As As Ga", "substrate_atoms": 72, "positions_from_the_learned_potential_A": [[-1.8, 9.83, 7.5], [0.01, 12.35, 7.6], [-1.92, 7.29, 8.28], [0.0, 4.01, 8.42], [0.07, 2.14, 9.05], [1.93, 4.96, 9.29], [-0.02, 10.89, 10.67], [-1.94, 7.07, 10.85], [0.0, 1.93, 11.55], [1.95, 5.23, 11.53], [1.95, 3.39, 12.22], [-0.0, 6.09, 12.43], [1.95, 5.55, 13.82], [-0.0, 8.25, 14.04], [-1.95, 9.69, 14.71], [0.0, 6.4, 14.71], [0.0, 4.55, 15.39], [-1.95, 7.24, 15.61], [0.0, 0.13, 17.0], [-1.95, 9.41, 17.22], [-0.0, 4.27, 17.89], [-1.95, 7.56, 17.89], [1.95, 5.7, 18.57], [0.0, 1.82, 18.78], [-1.95, 7.87, 20.22], [0.0, 10.58, 20.39], [1.94, 5.48, 21.08], [0.0, 2.13, 21.04], [0.0, 0.29, 21.78], [-1.95, 9.65, 21.96], [0.01, 2.41, 23.31], [1.95, 5.24, 23.6], [0.01, 0.12, 24.34], [1.88, 3.37, 24.17], [-1.97, 8.21, 24.99], [0.02, 4.11, 25.1], [-1.8, 3.25, 7.5], [0.01, 5.77, 7.6], [1.98, 7.29, 8.28], [0.0, 10.59, 8.42], [0.07, 8.72, 9.05], [-1.98, 4.96, 9.29], [-0.02, 4.31, 10.67], [1.96, 7.07, 10.85], [0.0, 8.51, 11.55], [-1.95, 5.23, 11.53], [-1.96, 3.39, 12.22], [0.0, 12.67, 12.43], [-1.95, 5.55, 13.82], [-0.0, 1.67, 14.04], [1.95, 9.69, 14.71], [0.0, 12.98, 14.71], [0.0, 11.13, 15.39], [1.95, 7.24, 15.61], [0.0, 6.71, 17.0], [1.95, 9.41, 17.22], [-0.0, 10.85, 17.89], [1.95, 7.56, 17.89], [-1.95, 5.7, 18.57], [0.0, 8.4, 18.78], [1.95, 7.87, 20.22], [0.0, 3.99, 20.39], [-1.93, 5.48, 21.08], [0.0, 8.75, 21.09], [0.0, 6.94, 21.87], [1.96, 9.65, 21.96], [0.01, 9.17, 23.43], [-1.93, 5.24, 23.6], [0.01, 6.69, 24.49], [-1.87, 3.36, 24.16], [1.99, 8.21, 24.99], [0.01, 10.87, 25.3], [0.01, 4.16, 48.5], [2.12, 7.7, 48.5], [-2.1, 7.7, 48.5], [0.01, 12.75, 48.4], [-1.66, 10.01, 48.4], [1.67, 10.01, 48.4], [0.01, 6.54, 48.32], [-1.93, 9.85, 45.93], [0.01, 13.12, 45.93], [0.01, 6.56, 45.84], [1.96, 9.85, 45.93], [-1.95, 5.48, 44.99], [0.01, 8.79, 45.0], [0.01, 2.18, 45.03], [1.97, 5.47, 44.99], [0.02, 8.78, 42.57], [-1.94, 5.49, 42.57], [1.97, 5.49, 42.57], [0.02, 2.2, 42.57], [0.02, 4.41, 41.69], [1.97, 7.7, 41.69], [-1.94, 7.7, 41.69], [0.02, 10.99, 41.69], [1.97, 7.68, 39.25], [0.02, 4.39, 39.25], [0.02, 10.98, 39.25], [-1.94, 7.68, 39.25], [-1.94, 9.9, 38.37], [-3.89, 6.61, 38.37], [0.02, 6.61, 38.37], [-1.94, 3.31, 38.37], [-3.89, 6.59, 35.93], [-1.94, 9.88, 35.93], [-1.94, 3.3, 35.93], [0.02, 6.59, 35.93], [0.02, 8.8, 35.05], [-1.94, 5.51, 35.05], [1.97, 5.51, 35.05], [0.02, 2.22, 35.05], [-1.94, 5.49, 32.61], [0.02, 8.78, 32.61], [0.02, 2.2, 32.61], [1.97, 5.49, 32.61], [1.97, 7.7, 31.67], [0.02, 4.42, 31.66], [0.02, 11.01, 31.97], [-1.94, 7.7, 31.67], [0.02, 4.54, 29.1], [1.88, 7.65, 29.12], [-1.84, 7.64, 29.12], [0.02, 11.05, 29.66], [0.02, 13.13, 28.33], [-1.84, 9.97, 28.44], [1.88, 9.98, 28.44], [0.02, 6.65, 28.0], [0.02, 10.91, 27.08]], "relaxed_positions_A": [[-1.8, 9.83, 7.5], [0.01, 12.35, 7.6], [-1.92, 7.29, 8.28], [0.0, 4.01, 8.42], [0.07, 2.14, 9.05], [1.93, 4.96, 9.29], [-0.02, 10.89, 10.67], [-1.94, 7.07, 10.85], [0.0, 1.93, 11.55], [1.95, 5.23, 11.53], [1.95, 3.39, 12.22], [0.0, 6.09, 12.43], [1.95, 5.55, 13.82], [0.0, 8.25, 14.04], [-1.95, 9.69, 14.71], [0.0, 6.4, 14.71], [0.0, 4.55, 15.39], [-1.95, 7.24, 15.61], [0.0, 0.13, 17.0], [-1.95, 9.41, 17.22], [0.0, 4.27, 17.89], [-1.95, 7.56, 17.89], [1.95, 5.7, 18.57], [0.0, 1.82, 18.78], [-1.95, 7.87, 20.2], [0.0, 10.58, 20.4], [1.94, 5.47, 21.08], [0.0, 2.13, 21.04], [0.0, 0.29, 21.78], [-1.95, 9.63, 21.95], [0.0, 2.43, 23.3], [1.93, 5.22, 23.6], [0.01, 0.1, 24.36], [1.88, 3.35, 24.17], [-1.98, 8.18, 24.96], [0.01, 4.08, 25.1], [-1.8, 3.25, 7.5], [0.01, 5.77, 7.6], [1.98, 7.29, 8.28], [0.0, 10.59, 8.42], [0.07, 8.72, 9.05], [-1.98, 4.96, 9.29], [-0.02, 4.31, 10.67], [1.96, 7.07, 10.85], [0.0, 8.51, 11.55], [-1.95, 5.23, 11.53], [-1.96, 3.39, 12.22], [0.0, 12.67, 12.43], [-1.95, 5.55, 13.82], [0.0, 1.67, 14.04], [1.95, 9.69, 14.71], [0.0, 12.98, 14.71], [0.0, 11.13, 15.39], [1.95, 7.24, 15.61], [0.0, 6.71, 17.0], [1.95, 9.41, 17.22], [0.0, 10.85, 17.89], [1.95, 7.56, 17.89], [-1.95, 5.7, 18.57], [0.0, 8.4, 18.78], [1.95, 7.87, 20.2], [0.0, 4.0, 20.38], [-1.94, 5.47, 21.08], [0.0, 8.75, 21.09], [0.0, 6.93, 21.84], [1.96, 9.63, 21.95], [0.0, 9.14, 23.38], [-1.92, 5.22, 23.6], [0.01, 6.67, 24.5], [-1.87, 3.35, 24.17], [1.99, 8.18, 24.96], [0.01, 10.83, 25.23], [0.01, 4.14, 48.43], [2.12, 7.69, 48.43], [-2.1, 7.69, 48.44], [0.01, 12.73, 48.33], [-1.66, 9.99, 48.34], [1.67, 10.0, 48.34], [0.01, 6.53, 48.26], [-1.93, 9.84, 45.86], [0.01, 13.11, 45.86], [0.01, 6.54, 45.77], [1.96, 9.84, 45.87], [-1.95, 5.46, 44.93], [0.01, 8.77, 44.93], [0.01, 2.17, 44.96], [1.97, 5.46, 44.93], [0.02, 8.77, 42.51], [-1.94, 5.48, 42.51], [1.97, 5.48, 42.51], [0.02, 2.18, 42.51], [0.02, 4.4, 41.63], [1.97, 7.69, 41.63], [-1.94, 7.69, 41.63], [0.02, 10.98, 41.63], [1.97, 7.67, 39.19], [0.02, 4.38, 39.19], [0.02, 10.96, 39.19], [-1.94, 7.67, 39.19], [-1.94, 9.88, 38.31], [-3.89, 6.59, 38.31], [0.02, 6.59, 38.31], [-1.94, 3.3, 38.31], [-3.89, 6.57, 35.86], [-1.94, 9.86, 35.86], [-1.94, 3.28, 35.86], [0.02, 6.57, 35.86], [0.02, 8.78, 34.99], [-1.94, 5.49, 34.99], [1.97, 5.49, 34.99], [0.02, 2.2, 34.99], [-1.94, 5.48, 32.54], [0.02, 8.77, 32.54], [0.02, 2.18, 32.54], [1.97, 5.48, 32.54], [1.97, 7.69, 31.59], [0.01, 4.4, 31.59], [0.02, 10.99, 31.89], [-1.94, 7.69, 31.59], [0.01, 4.55, 29.08], [1.86, 7.62, 29.08], [-1.83, 7.62, 29.08], [0.02, 11.03, 29.58], [0.02, 13.13, 28.25], [-1.87, 9.94, 28.36], [1.9, 9.94, 28.36], [0.02, 6.63, 27.93], [0.01, 10.88, 27.03]], "largest_force_eV_per_A": 0.021}, "notes_on_the_results": {"warnings": ["The slab of GaAs carries a field, by which its levels are put 0.16 eV higher at the interface than in its middle. The values are less sure for that.", "Alone, the slab of GaAs has states deep in its gap, as a face that isn't fully reconstructed does. Its bare levels, the dipole and the work may therefore be far from a real surface's, and so may the line-up where the crystals hardly bond.", "The joined cell has rearranged, moving an atom of Ga in GaAs by 2.5 Å, and another search could end elsewhere.", "Alone, the slab of GaAs has rearranged, moving an atom of Ga by 2.5 Å. Its bare levels are that slab's, and the work is measured against it."]}, "run_times": ["structure search with the learned potential PET-MAD and D3 (128 atoms): 355 s on 16 vCPUs (AMD EPYC).", "r²SCAN+rVV10 potentials and edges of a bulk crystal in our DFT code (6 atoms): 7 s on 16 vCPUs (Intel Xeon).", "HSE06 band edges of a bulk crystal in our DFT code (6 atoms): 26 s on 16 vCPUs (AMD EPYC).", "r²SCAN+rVV10 potentials and edges of a bulk crystal in our DFT code (2 atoms): 9 s on 16 vCPUs (Intel Xeon).", "HSE06 band edges of a bulk crystal in our DFT code (2 atoms): 11 s on 16 vCPUs (Intel Xeon).", "r²SCAN+rVV10 relaxation of a slab in our DFT code, 3 runs (72 to 128 atoms): 1,783 to 11,167 s each on 16 vCPUs (AMD EPYC, Intel Xeon).", "r²SCAN+rVV10 single point of a slab in our DFT code, 3 runs (72 to 128 atoms): 170 to 3,670 s each on 16 vCPUs (AMD EPYC, Intel Xeon).", "r²SCAN+rVV10 relaxation of a slab in our DFT code, 2 runs (56 atoms): 201 to 216 s each on 16 vCPUs (Intel Xeon).", "r²SCAN+rVV10 single point of a slab in our DFT code, 2 runs (56 atoms): 66 to 116 s each on 16 vCPUs (Intel Xeon)."]}